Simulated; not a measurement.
{"series": "Pairs of Zr on a site of La with a defect on a site of O in hexagonal La2O3, at the charge +3", "what_changes": "the partner", "about": "These values are gathered from the members' own records, and the series may have further members that aren't given here. A pair of members is compared in the methods that have both. The methods disagree on it if two put it in opposite orders, each by more than any stated margin, and it's otherwise too close to tell if one is within that margin. Signs are counted likewise. A percentage is null where the mean size is within the margin. Agreement between methods doesn't show that they're right.", "quantities": [{"quantity": "the relaxation volume with the Fermi level tied to the conduction band's edge, in Å³", "methods_and_checks": ["Plane-wave PAW DFT, from supercells' stresses, with each method on its own lattice. Against measurements, and as a share of their mean size, HSE06 missed the volumes of 12 dopants in Si, Ge, GaAs and diamond by 20% on average, the pressure shifts of 16 levels in Si, Ge, GaAs and InP by 19%, and the traceless dipoles of 6 defects in Si and diamond by 26%, with every clear sign right. Most of those levels' shifts are largely the band's own. No other host was checked, and so no oxide or nitride."], "members": [{"member": "N on a site of O", "note": "This volume probably depends on the supercell.", "HSE06": 7.3, "DD-r²SCAN": 5.2, "r²SCAN": 5.5}, {"member": "a vacancy of O", "note": "This volume probably depends on the supercell.", "HSE06": 0.7, "DD-r²SCAN": -2.0, "r²SCAN": -1.6}], "agreement": {"margin": 0.7, "all methods": {"on_each_member's_sign": {"agree": 1, "disagree": 0, "too_close_to_tell": 1}, "on_each_pair's_order": {"agree": 1, "disagree": 0}}, "DD-r²SCAN against HSE06": {"on_each_member's_sign": {"agree": 1, "disagree": 0, "too_close_to_tell": 1}, "on_each_pair's_order": {"agree": 1, "disagree": 0}, "mean_difference": -2.4, "mean_absolute_difference_as_percent_of_the_mean_size": 60.0, "mean_absolute_difference_in_changes_between_members_as_percent_of_their_mean_size": 9.1}, "r²SCAN against HSE06": {"on_each_member's_sign": {"agree": 1, "disagree": 0, "too_close_to_tell": 1}, "on_each_pair's_order": {"agree": 1, "disagree": 0}, "mean_difference": -2.05, "mean_absolute_difference_as_percent_of_the_mean_size": 51.2, "mean_absolute_difference_in_changes_between_members_as_percent_of_their_mean_size": 7.6}}}]}